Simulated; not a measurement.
{"material": "Pm-3m ZrRh₃(110) on Cm ScAl₃N₄(010) [wurtzite (11-20)]", "family": "metals on semiconductors and insulators", "design": {"substrate": "ScAl3N4", "film": "ZrRh3", "fit": 1}, "method": "One abrupt interface between two stoichiometric slabs in vacuum, at 0 K, with the film strained to the substrate. Indices are on the axes of each space group's standard setting. Each crystal was relaxed beforehand in r²SCAN+rVV10 in VASP. The learned potential PET-MAD ranked its faces and endings, and with D3 chose the arrangement, and but for magnetic metals and some other magnets set the film's thinning and inner displacements and each slab's far face, which DFT holds as they are. r²SCAN+rVV10 in our DFT code (PAW, 480 eV, dipole correction) relaxed up to 6 Å on each side of the interface, and the same atoms of each slab alone, for up to three pairs of endings. The values are those of the pair with the highest work of separation less the cost of its two cuts, which is the potential's less what the bare slabs gain in DFT. Band edges are those of the unstrained bulk crystals in HSE06, plus any spin–orbit shift from r²SCAN in VASP, lined up by the atoms' potentials in each slab's middle, and followed to the interface along any field there.", "check_against_measurements": {"summary": "The barriers were compared with published measurements on 249 pairs, whatever face was measured and with a pair's two barriers related by its measured gap, and were 0.45 eV off for electrons and 0.53 for holes (root mean square), with the largest misses on wide gaps. Their differences between two substrates under one metal beat predicting none, though for electrons only narrowly without the gaps of over 5 eV, but those between two metals on one substrate didn't: they were 0.44 eV off against 0.38, though 70% of those measured at 0.2 eV or more had the right sign. The works were compared with those of 62 pairs, mostly from liquid drops on ceramics or glass and then raised by 28% (the median by which the solid metals' calculated surface energies exceed their liquids' measured surface tensions), and were 0.76 J/m² too high on average, most of all on nitrides, SiC and diamond, and their differences were worse than predicting none (1.04 against 0.54 J/m²). The dipole is unchecked. Where two metals' barriers were calculated to differ by 0.65 eV or more, the measured difference was typically a third of that, so a ranking of metals is the calculation's, and may not hold in real contacts. The 25 electron barriers that were calculated at 0.6 eV or less, with 1.5 eV or more for holes, were 0.5 eV too low on average. About a fifth of the library was added after this comparison: most of its magnets, ordered alloys and semimetals, every crystal of over 24 atoms, and those with Pr, Nd or a noble gas. Eleven electron barriers with those metals, seven of them Cr's, were then 0.77 eV off, or 0.43 without Cr on BN, which was 2.2 eV too low. Three more were stopped unfinished.", "properties": {"electron barrier": {"bar": "missed, with an error in a change of substrate of 0.63 eV, against a bar of 0.40 and 1.31 for predicting no change", "least_change_taken_as_resolved": "0.65 eV"}, "hole barrier": {"bar": "missed, with an error in a change of substrate of 0.80 eV, against a bar of 0.40 and 1.71 for predicting no change", "least_change_taken_as_resolved": "0.8 eV"}}, "failed": {"a barrier's change between two metals on one substrate": "an error of 0.44 eV, against a bar of 0.40 and 0.38 for predicting no change", "work of separation": "an error in a change of 1.04 J/m², against a bar of 0.45 and 0.54 for predicting no change"}}, "known_limit": "Against measurements of liquid metals on crystals with a gap, this method's works of separation did worse than predicting no change. They are those of ideal, clean faces, and can be many times the measured ones, above all on diamond, SiC and nitrides. Our DFT code often warns that a k-mesh, which is shifted off Γ, lacks the crystal's symmetry. For 107 bulk crystals with that warning, the HSE06 gaps were within 0.1 eV of VASP's. Its effect on the slabs is untested.", "warnings": ["ScAl₃N₄ is a small ordered cell, which stands for a crystal whose mixed atoms are usually disordered. Its gap and band edges may differ from a random one's by a few tenths of an eV.", "Nothing tests whether the two crystals would react, or whether this interface could be grown. Other faces, endings or oxygen contents can give very different values."], "substrate": {"formula": "ScAl3N4", "space_group": "Cm", "lattice_lengths_A": [11.554, 3.202, 5.592], "face": "(010)", "cells_in_the_ending": 1, "outer_planes_before_relaxing": "ScAl₃N₄, ScAl₃N₄ at 1.6 Å", "hse06_gap_eV": 5.04, "r2scan_rvv10_gap_without_spin_orbit_coupling_eV": 4.23, "spin_orbit_coupling_included": false, "bare_ionisation_energy_eV": 6.02, "bare_electron_affinity_eV": 0.98}, "film": {"formula": "ZrRh3", "space_group": "Pm-3m", "lattice_lengths_A": [3.922, 3.922, 3.922], "face": "(110)", "cells_in_the_ending": 1, "outer_planes_before_relaxing": "Rh₂, ZrRh at 1.4 Å, Rh₂ at 2.8 Å", "note": "The lattice lengths are the unstrained crystal's, and the bare levels the strained film's.", "bare_work_function_eV": 4.5}, "fit": "5 cells of ZrRh₃(110) on 2 of ScAl₃N₄(010), with [1-10] along [001], in 113.1 Å² and 292 atoms; the film is strained by +3.1% and +0.8% in the plane and −1.2% along its normal", "values": {"electron_barrier_eV": 2.57, "hole_barrier_eV": 2.47, "work_of_separation_J_per_m2": 2.44, "shortest_distance_across_A": 2.08, "interface_dipole_eV": 0.95}, "standard_errors": {}, "definitions": {"electron_barrier_eV": "The substrate's conduction edge less the Fermi level.", "hole_barrier_eV": "The Fermi level less the substrate's valence edge.", "work_of_separation_J_per_m2": "The energy to part the interface into two relaxed slabs, with the film still strained.", "shortest_distance_across_A": "The shortest distance between an atom of the substrate and one of the film.", "interface_dipole_eV": "How far joining raises the film's levels against the substrate's, from where a common vacuum level puts them."}, "search": ["the learned potential PET-MAD, with D3's dispersion, relaxed 32 placings of 2 pairs of endings, and has a work of separation of 2.52 J/m² for this one", "ScAl₃N₄ ends, before relaxing and in one cell of its face, in ScAl₃N₄, ScAl₃N₄ at 1.6 Å", "ZrRh₃ ends, before relaxing and in one cell of its face, in Rh₂, ZrRh at 1.4 Å, Rh₂ at 2.8 Å", "ScAl₃N₄'s indices are on its ordered cell's axes, and its (010) is the (11-20) face of its parent wurtzite"], "other_endings": ["in the same DFT with ZrRh₃ ending in ZrRh, Rh₂ at 1.4 Å, ZrRh at 2.8 Å, which ranks 0.62 J/m² behind: electron barrier 2.27 eV, hole barrier 2.77 eV, dipole +0.69 eV and work of separation 1.82 J/m² (its joined cell's furthest atom, of Rh, moved 0.69 Å)"], "bonding": "shortest distance across 2.08 Å (Rh–N, the film's atom first); contacts within 1.17 times their covalent radii and 0.7 Å of both atoms' shortest: Rh–N 8.8 per nm² at 2.08–2.31 Å, Zr–N 1.8 per nm² at 2.23–2.87 Å, Rh–Al 10.6 per nm² at 2.28–3.01 Å, Rh–Sc 4.4 per nm² at 2.45–3.04 Å, Zr–Al 0.9 per nm² at 3.28 Å", "structure": {"cell_A": [[5.592, 0.0, 0.0], [0.001, 20.222, 0.0], [0.0, 0.0, 44.8]], "symbols": "Sc Al Al Al N N N N Sc Al Al Al N N N N Sc Al Al Al N N N N Sc Al Al Al N N N N Sc Al Al Al N N N N Sc Al Al Al N N N N Sc Al Al Al N N N N Sc Al Al Al N N N N Sc Al Al Al N N N N Sc Al Al Al N N N N Sc Al Al Al N N N N Sc Al Al Al N N N N Sc Al Al Al N N N N Sc Al Al Al N N N N Sc Al Al Al N N N N Sc Al Al Al N N N N Sc Al Al Al N N N N Sc Al Al Al N N N N Sc Al Al Al N N N N Sc Al Al Al N N N N Sc Al Al Al N N N N Sc Al Al Al N N N N Sc Al Al Al N N N N Sc Al Al Al N N N N Zr Rh Rh Rh Zr Rh Rh Rh Zr Rh Rh Rh Zr Rh Rh Rh Zr Rh Rh Rh Zr Rh Rh Rh Zr Rh Rh Rh Zr Rh Rh Rh Zr Rh Rh Rh Zr Rh Rh Rh Zr Rh Rh Rh Zr Rh Rh Rh Zr Rh Rh Rh Zr Rh Rh Rh Zr Rh Rh Rh Zr Rh Rh Rh Zr Rh Rh Rh Zr Rh Rh Rh Zr Rh Rh Rh Zr Rh Rh Rh Zr Rh Rh Rh Zr Rh Rh Rh Zr Rh Rh Rh Zr Rh Rh Rh Zr Rh Rh Rh", "substrate_atoms": 192, "positions_from_the_learned_potential_A": [[2.72, 4.99, 6.6], [4.48, 2.71, 7.18], [3.01, 0.13, 7.05], [4.41, 7.66, 7.09], [4.64, 4.47, 6.89], [2.86, 1.93, 6.97], [4.55, 9.41, 6.68], [2.78, 6.93, 6.96], [0.03, 10.06, 8.28], [1.87, 7.6, 8.42], [5.57, 5.1, 8.38], [1.83, 2.55, 8.42], [2.0, 9.51, 8.42], [0.0, 7.06, 8.43], [1.73, 4.41, 8.3], [0.01, 2.03, 8.47], [2.77, 5.04, 9.95], [4.69, 2.62, 10.06], [2.84, 0.04, 10.02], [4.64, 7.6, 10.05], [4.78, 4.52, 10.02], [2.82, 2.01, 10.03], [4.58, 9.48, 9.95], [2.78, 7.12, 10.04], [0.0, 10.11, 11.61], [1.91, 7.68, 11.61], [0.04, 5.11, 11.61], [1.86, 2.54, 11.61], [2.0, 9.58, 11.61], [0.04, 7.07, 11.61], [1.76, 4.41, 11.61], [0.0, 2.08, 11.61], [2.8, 5.05, 13.21], [4.7, 2.63, 13.21], [2.83, 0.05, 13.21], [4.66, 7.6, 13.21], [4.79, 4.53, 13.21], [2.84, 2.01, 13.21], [4.55, 9.47, 13.21], [2.8, 7.13, 13.21], [0.0, 10.11, 14.81], [1.91, 7.68, 14.81], [0.04, 5.11, 14.81], [1.86, 2.54, 14.81], [2.0, 9.58, 14.81], [0.04, 7.07, 14.81], [1.76, 4.41, 14.81], [0.0, 2.08, 14.81], [2.8, 5.05, 16.41], [4.7, 2.63, 16.41], [2.83, 0.05, 16.41], [4.66, 7.6, 16.41], [4.79, 4.53, 16.41], [2.84, 2.01, 16.41], [4.55, 9.47, 16.41], [2.8, 7.13, 16.41], [0.0, 10.11, 18.01], [1.91, 7.68, 18.01], [0.04, 5.11, 18.01], [1.86, 2.54, 18.01], [2.0, 9.58, 18.01], [0.04, 7.07, 18.01], [1.76, 4.41, 18.01], [0.0, 2.08, 18.01], [2.78, 5.05, 19.66], [4.69, 2.64, 19.56], [2.85, 0.06, 19.56], [4.66, 7.61, 19.59], [4.78, 4.53, 19.62], [2.84, 2.02, 19.59], [4.56, 9.48, 19.64], [2.8, 7.13, 19.6], [5.57, 10.12, 21.29], [1.89, 7.62, 21.19], [0.03, 5.08, 21.22], [1.86, 2.57, 21.16], [1.96, 9.54, 21.25], [0.04, 7.01, 21.14], [1.78, 4.42, 21.35], [0.02, 2.11, 21.12], [2.71, 4.86, 23.12], [4.72, 2.63, 22.69], [2.87, 0.03, 22.59], [4.62, 7.46, 22.68], [4.75, 4.52, 22.87], [2.9, 1.97, 22.66], [4.48, 9.32, 22.81], [2.82, 6.94, 22.74], [5.44, 9.57, 24.54], [1.98, 7.63, 24.23], [5.58, 5.08, 24.49], [1.92, 1.75, 24.24], [2.03, 9.49, 24.52], [0.19, 6.98, 24.11], [1.68, 4.22, 25.03], [0.1, 2.01, 24.09], [2.72, 15.1, 6.6], [4.48, 12.82, 7.18], [3.01, 10.24, 7.05], [4.41, 17.77, 7.09], [4.64, 14.58, 6.89], [2.86, 12.04, 6.97], [4.55, 19.52, 6.68], [2.78, 17.04, 6.96], [0.03, 20.17, 8.28], [1.87, 17.71, 8.42], [5.57, 15.21, 8.38], [1.83, 12.66, 8.42], [2.01, 19.63, 8.42], [0.0, 17.17, 8.43], [1.73, 14.52, 8.3], [0.01, 12.14, 8.47], [2.77, 15.15, 9.95], [4.69, 12.73, 10.06], [2.84, 10.15, 10.02], [4.64, 17.71, 10.05], [4.78, 14.63, 10.02], [2.82, 12.12, 10.03], [4.58, 19.59, 9.95], [2.78, 17.23, 10.04], [0.0, 20.22, 11.61], [1.91, 17.79, 11.61], [0.04, 15.22, 11.61], [1.86, 12.66, 11.61], [2.0, 19.69, 11.61], [0.04, 17.18, 11.61], [1.76, 14.53, 11.61], [0.0, 12.19, 11.61], [2.8, 15.17, 13.21], [4.7, 12.74, 13.21], [2.83, 10.16, 13.21], [4.66, 17.71, 13.21], [4.79, 14.64, 13.21], [2.84, 12.12, 13.21], [4.55, 19.58, 13.21], [2.8, 17.25, 13.21], [0.0, 20.22, 14.81], [1.91, 17.79, 14.81], [0.04, 15.22, 14.81], [1.86, 12.66, 14.81], [2.0, 19.69, 14.81], [0.04, 17.18, 14.81], [1.76, 14.53, 14.81], [0.0, 12.19, 14.81], [2.8, 15.17, 16.41], [4.7, 12.74, 16.41], [2.83, 10.16, 16.41], [4.66, 17.71, 16.41], [4.79, 14.64, 16.41], [2.84, 12.12, 16.41], [4.55, 19.58, 16.41], [2.8, 17.25, 16.41], [0.0, 20.22, 18.01], [1.91, 17.79, 18.01], [0.04, 15.22, 18.01], [1.86, 12.66, 18.01], [2.0, 19.69, 18.01], [0.04, 17.18, 18.01], [1.76, 14.53, 18.01], [0.0, 12.19, 18.01], [2.79, 15.13, 19.64], [4.69, 12.72, 19.6], [2.82, 10.14, 19.64], [4.64, 17.71, 19.58], [4.78, 14.63, 19.6], [2.81, 12.13, 19.63], [4.56, 19.58, 19.62], [2.8, 17.21, 19.58], [0.02, 0.04, 21.19], [1.87, 17.75, 21.12], [0.02, 15.2, 21.18], [1.83, 12.67, 21.22], [1.97, 19.65, 21.1], [0.02, 17.16, 21.16], [1.76, 14.55, 21.32], [5.57, 12.2, 21.2], [2.75, 15.19, 22.98], [4.66, 12.67, 22.82], [2.8, 10.13, 22.86], [4.63, 17.8, 22.71], [4.73, 14.62, 22.78], [2.81, 12.11, 22.82], [4.56, 19.64, 22.79], [2.8, 17.28, 22.74], [5.18, 0.14, 24.6], [1.81, 18.04, 24.13], [5.53, 15.48, 24.2], [1.71, 12.54, 24.33], [1.93, 19.98, 24.25], [0.1, 17.31, 24.18], [1.6, 14.47, 24.62], [0.04, 11.75, 24.13], [1.76, 8.88, 38.13], [4.56, 8.88, 38.2], [3.16, 10.9, 37.01], [0.36, 10.9, 37.01], [4.55, 8.88, 35.58], [1.76, 8.88, 35.59], [0.36, 10.9, 34.23], [3.16, 10.9, 34.23], [1.76, 8.88, 32.87], [4.55, 8.88, 32.87], [3.16, 10.9, 31.5], [0.36, 10.9, 31.5], [4.56, 8.86, 30.13], [1.76, 8.88, 30.1], [0.37, 10.89, 28.82], [3.18, 10.87, 28.78], [1.82, 9.07, 27.19], [4.62, 9.0, 27.39], [3.07, 11.03, 25.97], [0.2, 11.38, 26.17], [1.76, 12.93, 38.13], [4.56, 12.92, 38.2], [3.16, 14.94, 37.01], [0.36, 14.95, 37.01], [4.55, 12.93, 35.58], [1.76, 12.92, 35.59], [0.36, 14.95, 34.23], [3.16, 14.95, 34.23], [1.76, 12.93, 32.87], [4.55, 12.93, 32.87], [3.16, 14.95, 31.5], [0.36, 14.95, 31.5], [4.54, 12.91, 30.19], [1.74, 12.91, 30.21], [0.32, 14.95, 28.89], [3.12, 14.93, 28.83], [1.81, 12.87, 27.58], [4.44, 12.96, 27.53], [3.11, 14.79, 26.06], [0.36, 14.67, 26.3], [1.76, 16.97, 38.13], [4.56, 16.97, 38.2], [3.16, 18.99, 37.01], [0.36, 18.99, 37.01], [4.55, 16.97, 35.58], [1.76, 16.97, 35.59], [0.36, 18.99, 34.23], [3.16, 18.99, 34.23], [1.76, 16.97, 32.87], [4.55, 16.97, 32.87], [3.16, 18.99, 31.5], [0.36, 18.99, 31.5], [4.53, 17.0, 30.13], [1.74, 16.98, 30.15], [0.37, 18.98, 28.75], [3.15, 18.97, 28.74], [1.76, 16.86, 27.41], [4.45, 16.79, 27.42], [2.99, 18.97, 26.05], [0.17, 18.51, 26.12], [1.76, 0.79, 38.13], [4.56, 0.79, 38.2], [3.16, 2.81, 37.01], [0.36, 2.81, 37.01], [4.55, 0.79, 35.58], [1.76, 0.79, 35.59], [0.36, 2.81, 34.23], [3.15, 2.81, 34.23], [1.76, 0.79, 32.87], [4.55, 0.79, 32.87], [3.16, 2.81, 31.5], [0.36, 2.81, 31.5], [4.56, 0.8, 30.08], [1.76, 0.79, 30.08], [0.39, 2.85, 28.71], [3.17, 2.83, 28.72], [1.76, 0.77, 27.36], [4.56, 0.77, 27.33], [3.2, 2.84, 26.01], [0.25, 2.84, 26.0], [1.76, 4.84, 38.13], [4.56, 4.83, 38.2], [3.16, 6.86, 37.01], [0.36, 6.86, 37.01], [4.55, 4.84, 35.58], [1.76, 4.84, 35.59], [0.36, 6.86, 34.23], [3.15, 6.86, 34.23], [1.76, 4.84, 32.87], [4.55, 4.84, 32.87], [3.16, 6.86, 31.5], [0.36, 6.86, 31.5], [4.56, 4.86, 30.09], [1.77, 4.84, 30.08], [0.42, 6.89, 28.78], [3.14, 6.9, 28.74], [1.81, 4.86, 27.18], [4.62, 4.88, 27.33], [3.4, 6.96, 26.14], [0.38, 7.01, 26.19]], "relaxed_positions_A": [[2.72, 4.99, 6.6], [4.48, 2.71, 7.18], [3.01, 0.13, 7.05], [4.41, 7.66, 7.09], [4.64, 4.47, 6.89], [2.86, 1.93, 6.97], [4.55, 9.41, 6.68], [2.78, 6.93, 6.96], [0.03, 10.06, 8.28], [1.87, 7.6, 8.42], [5.57, 5.1, 8.38], [1.83, 2.55, 8.42], [2.0, 9.51, 8.42], [0.0, 7.06, 8.43], [1.73, 4.41, 8.3], [0.01, 2.03, 8.47], [2.77, 5.04, 9.95], [4.69, 2.62, 10.06], [2.84, 0.04, 10.02], [4.64, 7.6, 10.05], [4.78, 4.52, 10.02], [2.82, 2.01, 10.03], [4.58, 9.48, 9.95], [2.78, 7.12, 10.04], [0.0, 10.11, 11.61], [1.91, 7.68, 11.61], [0.04, 5.11, 11.61], [1.86, 2.54, 11.61], [2.0, 9.58, 11.61], [0.04, 7.07, 11.61], [1.76, 4.41, 11.61], [0.0, 2.08, 11.61], [2.8, 5.05, 13.21], [4.7, 2.63, 13.21], [2.83, 0.05, 13.21], [4.66, 7.6, 13.21], [4.79, 4.53, 13.21], [2.84, 2.01, 13.21], [4.55, 9.47, 13.21], [2.8, 7.13, 13.21], [0.0, 10.11, 14.81], [1.91, 7.68, 14.81], [0.04, 5.11, 14.81], [1.86, 2.54, 14.81], [2.0, 9.58, 14.81], [0.04, 7.07, 14.81], [1.76, 4.41, 14.81], [0.0, 2.08, 14.81], [2.8, 5.05, 16.41], [4.7, 2.63, 16.41], [2.83, 0.05, 16.41], [4.66, 7.6, 16.41], [4.79, 4.53, 16.41], [2.84, 2.01, 16.41], [4.55, 9.47, 16.41], [2.8, 7.13, 16.41], [0.0, 10.11, 18.01], [1.91, 7.68, 18.01], [0.04, 5.11, 18.01], [1.86, 2.54, 18.01], [2.0, 9.58, 18.01], [0.04, 7.07, 18.01], [1.76, 4.41, 18.01], [0.0, 2.08, 18.01], [2.78, 5.03, 19.69], [4.7, 2.63, 19.57], [2.84, 0.07, 19.57], [4.66, 7.6, 19.59], [4.78, 4.53, 19.62], [2.83, 2.03, 19.59], [4.57, 9.48, 19.64], [2.8, 7.11, 19.59], [5.58, 10.1, 21.3], [1.9, 7.62, 21.19], [0.03, 5.09, 21.24], [1.86, 2.56, 21.18], [1.97, 9.53, 21.24], [0.05, 7.01, 21.14], [1.78, 4.42, 21.38], [0.02, 2.09, 21.12], [2.7, 4.88, 23.16], [4.71, 2.62, 22.7], [2.87, 0.01, 22.62], [4.63, 7.46, 22.7], [4.73, 4.51, 22.87], [2.9, 1.94, 22.66], [4.48, 9.32, 22.82], [2.82, 6.94, 22.73], [5.45, 9.63, 24.55], [1.97, 7.63, 24.25], [5.57, 5.05, 24.5], [1.93, 1.74, 24.27], [1.99, 9.51, 24.47], [0.21, 6.94, 24.11], [1.66, 4.22, 25.07], [0.13, 2.0, 24.08], [2.72, 15.1, 6.6], [4.48, 12.82, 7.18], [3.01, 10.24, 7.05], [4.41, 17.77, 7.09], [4.64, 14.58, 6.89], [2.86, 12.04, 6.97], [4.55, 19.52, 6.68], [2.78, 17.04, 6.96], [0.03, 20.17, 8.28], [1.87, 17.71, 8.42], [5.57, 15.21, 8.38], [1.83, 12.66, 8.42], [2.01, 19.63, 8.42], [0.0, 17.17, 8.43], [1.73, 14.52, 8.3], [0.01, 12.14, 8.47], [2.77, 15.15, 9.95], [4.69, 12.73, 10.06], [2.84, 10.15, 10.02], [4.64, 17.71, 10.05], [4.78, 14.63, 10.02], [2.82, 12.12, 10.03], [4.58, 19.59, 9.95], [2.78, 17.23, 10.04], [0.0, 20.22, 11.61], [1.91, 17.79, 11.61], [0.04, 15.22, 11.61], [1.86, 12.66, 11.61], [2.0, 19.69, 11.61], [0.04, 17.18, 11.61], [1.76, 14.53, 11.61], [0.0, 12.19, 11.61], [2.8, 15.17, 13.21], [4.7, 12.74, 13.21], [2.83, 10.16, 13.21], [4.66, 17.71, 13.21], [4.79, 14.64, 13.21], [2.84, 12.12, 13.21], [4.55, 19.58, 13.21], [2.8, 17.25, 13.21], [0.0, 20.22, 14.81], [1.91, 17.79, 14.81], [0.04, 15.22, 14.81], [1.86, 12.66, 14.81], [2.0, 19.69, 14.81], [0.04, 17.18, 14.81], [1.76, 14.53, 14.81], [0.0, 12.19, 14.81], [2.8, 15.17, 16.41], [4.7, 12.74, 16.41], [2.83, 10.16, 16.41], [4.66, 17.71, 16.41], [4.79, 14.64, 16.41], [2.84, 12.12, 16.41], [4.55, 19.58, 16.41], [2.8, 17.25, 16.41], [0.0, 20.22, 18.01], [1.91, 17.79, 18.01], [0.04, 15.22, 18.01], [1.86, 12.66, 18.01], [2.0, 19.69, 18.01], [0.04, 17.18, 18.01], [1.76, 14.53, 18.01], [0.0, 12.19, 18.01], [2.79, 15.12, 19.66], [4.7, 12.72, 19.61], [2.82, 10.15, 19.64], [4.65, 17.71, 19.58], [4.79, 14.63, 19.6], [2.82, 12.13, 19.63], [4.57, 19.59, 19.63], [2.81, 17.2, 19.57], [0.02, 0.02, 21.23], [1.88, 17.74, 21.13], [0.01, 15.2, 21.19], [1.83, 12.66, 21.23], [1.98, 19.64, 21.11], [0.02, 17.17, 21.16], [1.76, 14.55, 21.33], [5.58, 12.18, 21.19], [2.73, 15.17, 23.01], [4.67, 12.67, 22.81], [2.8, 10.13, 22.86], [4.65, 17.77, 22.73], [4.72, 14.6, 22.76], [2.82, 12.1, 22.8], [4.56, 19.61, 22.83], [2.82, 17.26, 22.74], [5.21, 0.14, 24.63], [1.83, 18.0, 24.14], [5.49, 15.42, 24.23], [1.75, 12.52, 24.35], [1.9, 19.95, 24.26], [0.14, 17.25, 24.16], [1.61, 14.45, 24.67], [0.05, 11.79, 24.13], [1.72, 8.89, 38.15], [4.51, 8.89, 38.22], [3.11, 10.91, 37.03], [0.32, 10.91, 37.03], [4.51, 8.89, 35.6], [1.71, 8.89, 35.61], [0.32, 10.91, 34.25], [3.11, 10.91, 34.25], [1.71, 8.89, 32.88], [4.51, 8.89, 32.88], [3.11, 10.91, 31.51], [0.32, 10.91, 31.51], [4.52, 8.86, 30.17], [1.72, 8.88, 30.12], [0.33, 10.88, 28.84], [3.14, 10.88, 28.78], [1.77, 9.04, 27.29], [4.58, 9.01, 27.39], [3.02, 10.93, 25.98], [0.16, 11.42, 26.18], [1.72, 12.94, 38.15], [4.51, 12.93, 38.22], [3.12, 14.96, 37.03], [0.32, 14.96, 37.03], [4.51, 12.94, 35.6], [1.71, 12.94, 35.61], [0.32, 14.96, 34.25], [3.11, 14.96, 34.25], [1.71, 12.94, 32.88], [4.51, 12.94, 32.88], [3.11, 14.96, 31.51], [0.32, 14.96, 31.51], [4.5, 12.92, 30.19], [1.69, 12.92, 30.22], [0.3, 14.97, 28.91], [3.07, 14.96, 28.85], [1.78, 12.86, 27.62], [4.39, 13.0, 27.51], [3.13, 14.86, 26.05], [0.39, 14.72, 26.35], [1.72, 16.98, 38.15], [4.51, 16.98, 38.22], [3.12, 19.0, 37.03], [0.32, 19.0, 37.03], [4.51, 16.98, 35.6], [1.72, 16.98, 35.61], [0.32, 19.0, 34.25], [3.11, 19.0, 34.25], [1.71, 16.98, 32.88], [4.51, 16.98, 32.88], [3.11, 19.0, 31.51], [0.32, 19.0, 31.51], [4.49, 17.01, 30.15], [1.69, 17.0, 30.17], [0.32, 19.0, 28.75], [3.13, 19.0, 28.75], [1.75, 16.92, 27.49], [4.43, 16.81, 27.42], [3.0, 19.0, 26.05], [0.17, 18.43, 26.07], [1.72, 0.8, 38.15], [4.51, 0.8, 38.22], [3.11, 2.82, 37.03], [0.31, 2.82, 37.03], [4.51, 0.8, 35.6], [1.71, 0.8, 35.61], [0.32, 2.82, 34.25], [3.11, 2.82, 34.25], [1.71, 0.8, 32.88], [4.51, 0.8, 32.88], [3.11, 2.83, 31.51], [0.31, 2.83, 31.51], [4.52, 0.82, 30.11], [1.72, 0.8, 30.1], [0.36, 2.86, 28.72], [3.12, 2.86, 28.72], [1.74, 0.78, 27.41], [4.53, 0.77, 27.32], [3.14, 2.87, 26.02], [0.19, 2.85, 26.01], [1.72, 4.85, 38.15], [4.51, 4.84, 38.22], [3.11, 6.87, 37.03], [0.32, 6.87, 37.03], [4.51, 4.85, 35.6], [1.71, 4.85, 35.61], [0.32, 6.87, 34.25], [3.11, 6.87, 34.25], [1.71, 4.85, 32.88], [4.51, 4.85, 32.88], [3.11, 6.87, 31.51], [0.32, 6.87, 31.51], [4.53, 4.85, 30.13], [1.72, 4.85, 30.1], [0.38, 6.88, 28.8], [3.09, 6.88, 28.79], [1.74, 4.87, 27.19], [4.55, 4.91, 27.33], [3.3, 6.97, 26.19], [0.26, 7.03, 26.2]], "largest_force_eV_per_A": 0.04}, "run_times": ["structure search with the learned potential PET-MAD and D3 (292 atoms): 783 s on 16 vCPUs (Intel Xeon).", "r²SCAN+rVV10 potentials and edges of a bulk crystal in our DFT code (8 atoms): 4 s on 16 vCPUs (AMD EPYC).", "HSE06 band edges of a bulk crystal in our DFT code (8 atoms): 8 s on 16 vCPUs (AMD EPYC).", "r²SCAN+rVV10 relaxation of a slab in our DFT code, 2 runs (292 atoms): 1,113 to 3,915 s each on 60 vCPUs (AMD EPYC, Intel Xeon).", "r²SCAN+rVV10 single point of a slab in our DFT code, 2 runs (292 atoms): 537 to 694 s each on 60 vCPUs (AMD EPYC).", "r²SCAN+rVV10 relaxation of a slab in our DFT code, 3 runs (100 to 192 atoms): 80 to 181 s each on 16 vCPUs (AMD EPYC).", "r²SCAN+rVV10 single point of a slab in our DFT code, 3 runs (100 to 192 atoms): 105 to 169 s each on 16 vCPUs (AMD EPYC)."]}